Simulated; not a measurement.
{"series": "Ordered monolayers: R = octadecyl; bare α-Al₂O₃(0001); 5.11 molecules per nm²", "what_changes": "the head", "about": "These values are gathered from the members' own records, and the series may have further members that aren't given here. A pair of members is compared in the methods that have both. The methods disagree on it if two put it in opposite orders, each by more than any stated margin, and it's otherwise too close to tell if one is within that margin. Signs are counted likewise. A percentage is null where the mean size is within the margin. Agreement between methods doesn't show that they're right.", "quantities": [{"quantity": "the energy of the equation, per molecule, in eV", "methods_and_checks": ["Plane-wave PAW DFT in VASP 6.6.1, at 0 K with no vibrations. rev-vdW-DF2 relaxed the structures, and r²SCAN+rVV10, optB88-vdW and BEEF-vdW are single points on those. These calculations missed our marks against measured monolayers, as their changes of work function are off by 69 to 87%, mostly too negative, and their energies are unchecked. A second, harder search of 55 random layers found a packing over 0.1 eV lower for 3 of them, by up to 0.3 eV (16%). It moved their changes of work function, which depend strongly on the packing, by about 0.14 eV (12%) on average, and by up to 1.6 eV."], "members": [{"member": "R–COOH → RCOO* + H*", "rev-vdW-DF2": -3.51, "r²SCAN+rVV10": -3.59, "optB88-vdW": -4.27, "BEEF-vdW": -3.01}, {"member": "R–NH₂ → RNH₂*", "rev-vdW-DF2": -2.79, "r²SCAN+rVV10": -2.9, "optB88-vdW": -3.51, "BEEF-vdW": -2.13}, {"member": "R–OH → RO* + H*", "rev-vdW-DF2": -2.99, "r²SCAN+rVV10": -3.07, "optB88-vdW": -3.71, "BEEF-vdW": -2.47}, {"member": "R–PO(OH)₂ → RPO₃H* + H*", "note": "Protons moved as it relaxed. In each cell the molecules have given 2 to the face, where by the equation they give 1. The values are of the relaxed structure. One of the face's Al has moved by 1.9 Å under the layer, and the values include that change of the face.", "rev-vdW-DF2": -4.73, "r²SCAN+rVV10": -5.06, "optB88-vdW": -5.56, "BEEF-vdW": -3.71}, {"member": "R–SH → RS* + H*", "rev-vdW-DF2": -2.78, "r²SCAN+rVV10": -2.89, "optB88-vdW": -3.48, "BEEF-vdW": -2.08}, {"member": "R–SO₃H → RSO₃* + H*", "rev-vdW-DF2": -3.73, "r²SCAN+rVV10": -3.91, "optB88-vdW": -4.55, "BEEF-vdW": -2.99}], "agreement": {"margin": 0.1, "all methods": {"on_each_member's_sign": {"agree": 6, "disagree": 0}, "on_each_pair's_order": {"agree": 13, "disagree": 0, "too_close_to_tell": 2}}, "r²SCAN+rVV10 against rev-vdW-DF2": {"on_each_member's_sign": {"agree": 6, "disagree": 0}, "on_each_pair's_order": {"agree": 14, "disagree": 0, "too_close_to_tell": 1}, "mean_difference": -0.148, "mean_absolute_difference_as_percent_of_the_mean_size": 4.3, "mean_absolute_difference_in_changes_between_members_as_percent_of_their_mean_size": 11.8}, "optB88-vdW against rev-vdW-DF2": {"on_each_member's_sign": {"agree": 6, "disagree": 0}, "on_each_pair's_order": {"agree": 14, "disagree": 0, "too_close_to_tell": 1}, "mean_difference": -0.758, "mean_absolute_difference_as_percent_of_the_mean_size": 22.2, "mean_absolute_difference_in_changes_between_members_as_percent_of_their_mean_size": 7.6}, "BEEF-vdW against rev-vdW-DF2": {"on_each_member's_sign": {"agree": 6, "disagree": 0}, "on_each_pair's_order": {"agree": 13, "disagree": 0, "too_close_to_tell": 2}, "mean_difference": 0.69, "mean_absolute_difference_as_percent_of_the_mean_size": 20.2, "mean_absolute_difference_in_changes_between_members_as_percent_of_their_mean_size": 25.2}}}, {"quantity": "the change of work function, in eV", "methods_and_checks": ["Plane-wave PAW DFT in VASP 6.6.1, at 0 K with no vibrations. rev-vdW-DF2 relaxed the structures, and r²SCAN+rVV10, optB88-vdW and BEEF-vdW are single points on those. These calculations missed our marks against measured monolayers, as their changes of work function are off by 69 to 87%, mostly too negative, and their energies are unchecked. A second, harder search of 55 random layers found a packing over 0.1 eV lower for 3 of them, by up to 0.3 eV (16%). It moved their changes of work function, which depend strongly on the packing, by about 0.14 eV (12%) on average, and by up to 1.6 eV."], "members": [{"member": "R–COOH → RCOO* + H*", "rev-vdW-DF2": -0.46, "r²SCAN+rVV10": -0.38, "optB88-vdW": -0.44, "BEEF-vdW": -0.33}, {"member": "R–NH₂ → RNH₂*", "rev-vdW-DF2": -3.62, "r²SCAN+rVV10": -3.66, "optB88-vdW": -3.65, "BEEF-vdW": -3.64}, {"member": "R–OH → RO* + H*", "rev-vdW-DF2": 0.9, "r²SCAN+rVV10": 1.05, "optB88-vdW": 0.92, "BEEF-vdW": 1.05}, {"member": "R–PO(OH)₂ → RPO₃H* + H*", "note": "Protons moved as it relaxed. In each cell the molecules have given 2 to the face, where by the equation they give 1. The values are of the relaxed structure. One of the face's Al has moved by 1.9 Å under the layer, and the values include that change of the face.", "rev-vdW-DF2": -0.18, "r²SCAN+rVV10": -0.04, "optB88-vdW": -0.16, "BEEF-vdW": -0.03}, {"member": "R–SH → RS* + H*", "rev-vdW-DF2": 0.65, "r²SCAN+rVV10": 0.8, "optB88-vdW": 0.68, "BEEF-vdW": 0.79}, {"member": "R–SO₃H → RSO₃* + H*", "rev-vdW-DF2": -2.03, "r²SCAN+rVV10": -1.98, "optB88-vdW": -2.04, "BEEF-vdW": -1.94}], "agreement": {"margin": 0.3, "all methods": {"on_each_member's_sign": {"agree": 5, "disagree": 0, "too_close_to_tell": 1}, "on_each_pair's_order": {"agree": 13, "disagree": 0, "too_close_to_tell": 2}}, "r²SCAN+rVV10 against rev-vdW-DF2": {"on_each_member's_sign": {"agree": 5, "disagree": 0, "too_close_to_tell": 1}, "on_each_pair's_order": {"agree": 13, "disagree": 0, "too_close_to_tell": 2}, "mean_difference": 0.0883, "mean_absolute_difference_as_percent_of_the_mean_size": 7.8, "mean_absolute_difference_in_changes_between_members_as_percent_of_their_mean_size": 4.2}, "optB88-vdW against rev-vdW-DF2": {"on_each_member's_sign": {"agree": 5, "disagree": 0, "too_close_to_tell": 1}, "on_each_pair's_order": {"agree": 13, "disagree": 0, "too_close_to_tell": 2}, "mean_difference": 0.00833, "mean_absolute_difference_as_percent_of_the_mean_size": 1.7, "mean_absolute_difference_in_changes_between_members_as_percent_of_their_mean_size": 1.3}, "BEEF-vdW against rev-vdW-DF2": {"on_each_member's_sign": {"agree": 5, "disagree": 0, "too_close_to_tell": 1}, "on_each_pair's_order": {"agree": 13, "disagree": 0, "too_close_to_tell": 2}, "mean_difference": 0.107, "mean_absolute_difference_as_percent_of_the_mean_size": 8.7, "mean_absolute_difference_in_changes_between_members_as_percent_of_their_mean_size": 3.4}}}]}